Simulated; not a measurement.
{"film": "amorphous In–Ga oxide (In:Ga = 2:1)", "defect": "an oxygen vacancy", "series": "Oxygen vacancies in amorphous In–Ga oxide (In:Ga = 2:1), from site to site", "method": "Plane-wave PAW DFT in our DFT code, at the one k-point (¼, ¼, ¼) and at the film's own fixed lattice. r²SCAN found the structures, with the middle of a smooth cutoff at 330 eV in the searches and then at 540 eV. HSE06, DD-PBE0 and HISS are single points at those structures, at 510 eV. DD-PBE0 has 1/ε∞ = 0.259 of exact exchange, by the film's calculated ε∞, and HISS is a double range-separated hybrid. An even number of electrons was relaxed without spin, and then tested for a lower magnetic state in r²SCAN, but in the hybrids only at saddles with a narrow gap. \"HSE06, relaxed\" is no single point, but has each structure converged again in HSE06. At each charge DFT relaxed starting structures about the site, and for a full shell that stayed there a learned potential proposed more. The lowest form at the site was taken, which needn't be the lowest in the cell. Where hops were searched, it then settled, step by step, into any lower minimum that it reaches with its electrons kept, either over less than 0.2 eV or, if that minimum is no hop away, by a way no higher than its lowest hop. Values are for the settled form unless they say otherwise. A vacancy lies at that O site of the perfect film which is left over when all O are matched to those by the least movement, so it can move while trapped electrons stay on some of the same metals. An ionised one often settles at another site, and its main level then includes that move. Annealing, which wasn't done, would let an ionised one find lower sites and the glass close up further about it, and so raise its levels. A hop moves an O or H by over 1.5 Å to another site, or changes what an H is bonded to. It keeps any trapped electrons at every minimum and saddle on its way, and in r²SCAN has a barrier back of at least 0.15 eV. Its barrier is r²SCAN's highest saddle over the start, with no zero-point energy or correction for images. Where it has several, those within 0.1 eV of that one were tested too, and some lower ones, as where its prefactor is large. Its rate adds the waiting time over any of them that lengthens the wait by a quarter or more in some method. An untested one may still be the slowest. A rate is along that one way, and counts no time in any minimum but the start. A hop's end may fall further. A single hop may be undone, so these aren't the activation energies of diffusion. Climbing-image nudged elastic bands (NEBs) ran towards the likeliest neighbouring minima. A saddle was sought at each hump, and any that converged was relaxed down both sides, until saddles, or NEBs with no hump, joined the two ends, or a few rounds had run. The lowest hops found are given, with each sort of end in turn. Rates are from harmonic transition-state theory with quantum modes and no thermal expansion, times Skodje and Truhlar's tunnelling factor for a parabolic barrier. A prefactor is one saddle's rate divided by exp(−barrier/kT), so it includes the zero-point energy, which the barrier leaves out. Every method's rate has r²SCAN's prefactor, in which any other mode within 15 cm⁻¹ of zero counts as 15. The modes are the whole cell's, at the lower cutoff. Structures and charges are r²SCAN's. In, Ga and Zn count as bonded to O within 2.65, 2.35 and 2.5 Å, and to H within 2.45, 2.2 and 2.25. A bond to O is broken or made if it passes that by 0.15 Å on both sides. Coordinates are in Å from the O, the vacant site, the H or the middle of two H.", "film's_making": "The film is modelled by 8 cubic, periodic and stoichiometric cells of 180 atoms, with no surface and no hydrogen of their own. A learned potential cooled each from a melt, at 10 K/ps from 1,900 to 700 K, at no pressure. r²SCAN relaxed the cells to zero pressure, though a cube keeps a shear stress of about 1 GPa, and aged them: it put a vacancy (neutral, and +2) or a proton at each O, or a hydride beside each metal atom, relaxed, undid that and relaxed again, and kept any form that was over 0.04 eV lower with no O–O or metal–metal bond. A wider search can still find lower ones. A sputtered or ALD film isn't made so, and its structure may differ.", "known_errors": "At 34 sites r²SCAN's search was repeated with twice the effort and another seed. Of their 50 lowest barriers, 37 stayed within 0.05 eV. The rest moved by a median of 24%, and three several-fold, mostly as the defect began in another form. At the full cutoff and with opposite finite differences, 12 hops' r²SCAN prefactors moved by 0.08 of a decade (root mean square; 20%), but the harmonic approximation itself wasn't tested. Converged again in cells eight times as large, in r²SCAN at the lower cutoff, 61 barriers moved by 0.10 eV (root mean square; 12% of their mean), and most where the defect rearranges the film widely. Nine more had saddles whose filled level lay over r²SCAN's conduction edge or within 0.3 eV of it, and at least four of those ionised. Even with their electrons kept at the defect, the nine fell by 25% on average (17% in HSE06 at those structures), and two by over 75%. At the same structures, 31 r²SCAN barriers differed in VASP by 0.05 eV (root mean square; 6%). Against the RPA at the same structures, 36 barriers of defects with H were on average 12% lower in r²SCAN, and 7 to 8% in HSE06 and DD-PBE0, while HISS's scattered by 12%. For 24 of bare vacancies, the root mean square difference was 5% in HSE06 and DD-PBE0, 10% in r²SCAN and 14% in HISS. ", "lab_check": "We found no measured barrier or rate that is known to be this defect's, so these values are unchecked. Models of films' anneals and transistors' drift that were built on like calculations have missed their tests against measurements.", "cell": {"atoms": "In48 Ga24 O108", "side_Å": 13.15, "film's_density_g/cm³": 6.44}, "site": "cell 2, site 101 (In2Ga), an O that was chosen at random, apart from its cell's others", "charges": [{"charge": "+2", "start": {"vacant_O_site_in_the_perfect_film,_which_isn't_the_chosen_one": {"its_metals_(and_how_many_O_each_has)": "Ga at 1.84 Å (4 O), Ga at 1.97 Å (5 O), In at 2.31 Å (6 O), In at 2.59 Å (6 O)", "Bader_charge_e": -1.34, "electron's_potential_energy_over_the_mean_at_O_eV": 0.48}}, "search": "26 relaxations at neighbouring places, 57 NEBs and 68 saddles, after pooling with another search in this cell", "hops": [{"hop": "the vacancy moves", "saddles_on_the_way": 1, "film's_change": {"furthest_move": "O by 1.79 Å", "move_over_0.5_Å": "4 O, 1 Ga and 3 In", "bonds_broken": "5 In–O and 3 Ga–O", "bonds_made": "6 In–O and 3 Ga–O"}, "saddle": {"its_unstable_mode_moves_most": "O", "moving_O's_metals": "Ga at 1.78 Å (5 O), In at 2.08 Å (6 O), In at 2.25 Å (7 O)", "atoms_within_3.5_Å_of_the_moving_O_xyz": "O 0.00 0.00 0.00; Ga -0.96 1.50 -0.11; In 1.56 -1.22 0.63; In -1.46 -1.32 -1.10; O 0.10 -2.54 -0.31; In 1.46 0.99 -2.11; O -2.75 0.02 0.17; O 0.51 2.54 -0.99; O -0.10 -0.74 -2.72; O 2.84 -0.19 -0.86; O -2.10 1.83 -1.52; O 0.41 -2.16 2.30; O -0.99 2.84 1.12; O 1.31 1.90 2.31", "imaginary_wavenumber_cm⁻¹": 56}, "end": {"metals_about_the_emptied_site": "In2Ga"}, "end_over_the_start_eV": {"r²SCAN": 0.21, "HSE06": 0.35, "DD-PBE0": 0.37, "HISS": 0.63, "HSE06, relaxed": 0.35}, "barrier_eV": {"r²SCAN": 0.78, "HSE06": 0.78, "DD-PBE0": 0.79, "HISS": 0.88, "HSE06, relaxed": 0.79}, "barrier's_range_across_methods": {"eV": 0.1, "percent_of_their_mean": 12}, "zero-point_change_eV": -0.01, "rates": {"100 °C": {"prefactor_THz": 100.0, "log10_of_the_rate_per_second": {"r²SCAN": 3.4, "HSE06": 3.4, "DD-PBE0": 3.3, "HISS": 2.1, "HSE06, relaxed": 3.3}, "range_in_decades": 1.3}, "250 °C": {"prefactor_THz": 110.0, "log10_of_the_rate_per_second": {"r²SCAN": 6.5, "HSE06": 6.5, "DD-PBE0": 6.4, "HISS": 5.5, "HSE06, relaxed": 6.4}, "range_in_decades": 1.0}, "400 °C": {"prefactor_THz": 110.0, "log10_of_the_rate_per_second": {"r²SCAN": 8.2, "HSE06": 8.2, "DD-PBE0": 8.1, "HISS": 7.4, "HSE06, relaxed": 8.1}, "range_in_decades": 0.7}}}, {"hop": "the vacancy moves", "saddles_on_the_way": 3, "film's_change": {"furthest_move": "O by 1.91 Å", "move_over_0.5_Å": "5 O and 1 Ga", "bonds_broken": "3 In–O and 2 Ga–O", "bonds_made": "4 In–O and 4 Ga–O"}, "saddle": {"its_unstable_mode_moves_most": "O", "moving_O's_metals": "Ga at 1.83 Å (4 O), In at 2.02 Å (5 O)", "atoms_within_3.5_Å_of_the_moving_O_xyz": "O 0.00 0.00 0.00; Ga 0.17 -1.38 1.18; In 0.65 1.85 0.50; Ga 0.20 0.61 -2.32; O -0.58 -2.71 0.22; O 0.47 2.32 -1.56; O -1.20 -0.68 -2.48; O 1.83 -1.18 1.96; O -1.48 2.61 0.49; In -2.14 -1.95 -1.11; O 2.75 1.60 0.03; O -3.16 -0.53 0.27; O -0.63 -1.35 2.92; O 1.95 0.17 -2.67; In -3.04 1.38 1.02"}, "end": {"metals_about_the_emptied_site": "In2Ga"}, "end_over_the_start_eV": {"r²SCAN": 0.69, "HSE06": 0.73, "DD-PBE0": 0.74, "HISS": 0.85, "HSE06, relaxed": 0.73}, "barrier_eV": {"r²SCAN": 0.84, "HSE06": 0.91, "DD-PBE0": 0.92, "HISS": 1.09, "HSE06, relaxed": 0.85}, "barrier's_range_across_methods": {"eV": 0.24, "percent_of_their_mean": 27}, "notes": ["It has no rates, as the start or the saddle has another imaginary mode, or the saddle none."]}, {"hop": "the vacancy moves", "saddles_on_the_way": 3, "film's_change": {"furthest_move": "O by 2.51 Å", "move_over_0.5_Å": "4 O, 2 Ga and 1 In", "bonds_broken": "5 In–O and 2 Ga–O", "bonds_made": "6 In–O and 3 Ga–O"}, "saddle": {"its_unstable_mode_moves_most": "O", "moving_O's_metals": "Ga at 1.89 Å (4 O), In at 2.36 Å (6 O), In at 2.44 Å (6 O)", "atoms_within_3.5_Å_of_the_moving_O_xyz": "O 0.00 0.00 0.00; Ga -0.16 1.21 1.45; In 1.89 -1.03 0.96; In -1.10 -1.62 1.46; O 0.42 -0.18 2.52; O -0.21 1.85 -2.08; In 1.85 0.97 -1.88; O 0.59 -2.66 0.74; In -1.69 0.49 -2.25; O -1.87 1.58 1.82; O 1.29 -0.82 -2.77; O 0.64 2.86 1.27; O 3.07 0.75 0.94; Ga 1.79 -2.34 -1.87", "imaginary_wavenumber_cm⁻¹": 128}, "end": {"metals_about_the_emptied_site": "In3Ga"}, "end_over_the_start_eV": {"r²SCAN": 0.9, "HSE06": 0.9, "DD-PBE0": 0.91, "HISS": 0.96, "HSE06, relaxed": 0.92}, "barrier_eV": {"r²SCAN": 1.48, "HSE06": 1.58, "DD-PBE0": 1.59, "HISS": 1.75, "HSE06, relaxed": 1.57}, "barrier's_range_across_methods": {"eV": 0.28, "percent_of_their_mean": 17}, "zero-point_change_eV": -0.04, "rates": {"100 °C": {"prefactor_THz": 220.0, "log10_of_the_rate_per_second": {"r²SCAN": -5.6, "HSE06": -7.0, "DD-PBE0": -7.2, "HISS": -9.4, "HSE06, relaxed": -6.9}, "range_in_decades": 3.7}, "250 °C": {"prefactor_THz": 200.0, "log10_of_the_rate_per_second": {"r²SCAN": 0.1, "HSE06": -0.9, "DD-PBE0": -1.0, "HISS": -2.6, "HSE06, relaxed": -0.8}, "range_in_decades": 2.7}, "400 °C": {"prefactor_THz": 200.0, "log10_of_the_rate_per_second": {"r²SCAN": 3.2, "HSE06": 2.5, "DD-PBE0": 2.4, "HISS": 1.2, "HSE06, relaxed": 2.5}, "range_in_decades": 2.1}}}, {"hop": "the vacancy moves", "saddles_on_the_way": 4, "at_the_highest": "a rearrangement on the way", "film's_change": {"furthest_move": "O by 2.82 Å", "move_over_0.5_Å": "4 O and 1 Ga", "bonds_broken": "3 In–O and 3 Ga–O", "bonds_made": "5 In–O and 3 Ga–O"}, "saddle": {"its_unstable_mode_moves_most": "O", "moving_O's_metals": "Ga at 1.84 Å (5 O), In at 2.01 Å (4 O), In at 2.65 Å (6 O)", "atoms_within_3.5_Å_of_the_moving_O_xyz": "O 0.00 0.00 0.00; Ga -1.80 0.29 -0.24; In 1.37 -1.31 0.65; In 0.51 0.60 -2.53; O -1.45 1.29 -1.93; O 2.31 0.35 -1.51; In -1.06 1.40 2.25; O -2.07 1.98 0.53; O -2.40 -0.21 1.78; O -2.54 -1.14 -1.12; Ga 2.43 2.11 -0.84; O 0.91 2.84 -1.55; O 0.43 -3.10 1.25; O 2.72 -0.64 2.01", "imaginary_wavenumber_cm⁻¹": 126}, "end": {"metals_about_the_emptied_site": "InGa2"}, "end_over_the_start_eV": {"r²SCAN": 0.89, "HSE06": 0.96, "DD-PBE0": 0.97, "HISS": 1.13, "HSE06, relaxed": 0.93}, "barrier_eV": {"r²SCAN": 1.53, "HSE06": 1.58, "DD-PBE0": 1.59, "HISS": 1.75, "HSE06, relaxed": 1.56}, "barrier's_range_across_methods": {"eV": 0.22, "percent_of_their_mean": 14}, "zero-point_change_eV": -0.03, "rates": {"100 °C": {"prefactor_THz": 150.0, "log10_of_the_rate_per_second": {"r²SCAN": -6.5, "HSE06": -7.2, "DD-PBE0": -7.4, "HISS": -9.5, "HSE06, relaxed": -6.9}, "range_in_decades": 3.0}, "250 °C": {"prefactor_THz": 140.0, "log10_of_the_rate_per_second": {"r²SCAN": -0.6, "HSE06": -1.1, "DD-PBE0": -1.2, "HISS": -2.7, "HSE06, relaxed": -0.9}, "range_in_decades": 2.1}, "400 °C": {"prefactor_THz": 130.0, "log10_of_the_rate_per_second": {"r²SCAN": 2.7, "HSE06": 2.3, "DD-PBE0": 2.2, "HISS": 1.0, "HSE06, relaxed": 2.5}, "range_in_decades": 1.7}}}]}, {"charge": "0", "start": {"vacant_O_site_in_the_perfect_film": {"its_metals_(and_how_many_O_each_has)": "Ga at 1.83 Å (4 O), In at 2.03 Å (5 O), In at 2.11 Å (6 O)", "Bader_charge_e": -1.29, "electron's_potential_energy_over_the_mean_at_O_eV": 0.32}, "trapped_electrons": {"of_the_highest_filled_level": "In with 4 O has 19% (and gains 0.58 e), In with 4 O has 18% (and gains 0.56 e)", "closest_of_those_metals": "In–In at 2.90 Å, against 3.89 in the perfect film"}}, "search": "14 relaxations at neighbouring places, 14 NEBs and 14 saddles", "ionising": "It can give electrons to the conduction band. In r²SCAN the lowest such way found has its top 0.22 eV over the start. That is only an upper bound, and has no rate, since the band lies well over its true edge at this k-point. That way is lower than any hop that was found at this charge, so in r²SCAN it would probably ionise first.", "hops": [{"hop": "the vacancy moves", "saddles_on_the_way": 2, "film's_change": {"furthest_move": "O by 3.09 Å", "move_over_0.5_Å": "3 O and 2 In", "bonds_broken": "6 In–O and 1 Ga–O", "bonds_made": "6 In–O and 1 Ga–O"}, "saddle": {"its_unstable_mode_moves_most": "O", "moving_O's_metals": "Ga at 1.82 Å (3 O), In at 2.21 Å (5 O), In at 2.56 Å (5 O)", "atoms_within_3.5_Å_of_the_moving_O_xyz": "O 0.00 0.00 0.00; Ga -0.58 1.51 -0.84; In -1.95 -0.81 0.67; O 1.97 -0.53 -1.49; Ga 0.36 -1.19 -2.20; In 2.49 -0.28 0.51; O -1.36 0.80 2.17; O -0.29 -2.55 -1.03; O -0.70 -1.75 2.13; O -0.56 2.93 0.38; O 1.89 -2.14 1.28; O 0.57 2.30 -2.05; Ga 0.55 -3.16 0.51; In 0.08 2.37 2.25; O -1.25 -0.78 -3.15", "imaginary_wavenumber_cm⁻¹": 145}, "end": {"trapped_electrons": {"of_the_highest_filled_level": "Ga with 3 O has 23% (and gains 0.82 e), In with 5 O has 8% (and gains 0.22 e), In with 5 O has 8% (and gains 0.23 e)", "closest_of_those_metals": "Ga–In at 2.85 Å, against 3.34 in the perfect film"}, "metals_about_the_emptied_site": "In2Ga2"}, "end_over_the_start_eV": {"r²SCAN": 0.37, "HSE06": 0.4, "DD-PBE0": 0.4, "HISS": 0.43, "HSE06, relaxed": 0.42}, "barrier_eV": {"r²SCAN": 2.71, "HSE06": 2.75, "DD-PBE0": 2.78, "HISS": 2.84, "HSE06, relaxed": 2.74}, "barrier's_range_across_methods": {"eV": 0.13, "percent_of_their_mean": 5}, "zero-point_change_eV": 0.02, "rates": {"100 °C": {"prefactor_THz": 11.0, "log10_of_the_rate_per_second": {"HSE06": -24.1, "DD-PBE0": -24.4, "HISS": -25.3, "HSE06, relaxed": -23.9}, "range_in_decades": 1.4}, "250 °C": {"prefactor_THz": 13.0, "log10_of_the_rate_per_second": {"HSE06": -13.4, "DD-PBE0": -13.6, "HISS": -14.2, "HSE06, relaxed": -13.3}, "range_in_decades": 1.0}, "400 °C": {"prefactor_THz": 14.0, "log10_of_the_rate_per_second": {"HSE06": -7.5, "DD-PBE0": -7.6, "HISS": -8.1, "HSE06, relaxed": -7.3}, "range_in_decades": 0.8}}, "notes": ["At the saddle, in r²SCAN, the highest filled level lies over the conduction edge or within 0.3 eV of it, so in a larger cell the band may take its electrons."]}]}], "note_on_the_runs": "A run of rough relaxations has up to four, with the time of all and the steps of the longest.", "run_times": ["rough r²SCAN relaxations of a search, in our DFT code, 15 runs (179 atoms): 108 to 1,167 s each on 4 vCPUs (AMD EPYC, Intel Xeon).", "rough r²SCAN bands, with their saddles and descents, in our DFT code, 39 runs (179 atoms): 88 to 3,990 s each on 8 vCPUs (AMD EPYC, AMD EPYC 9755, Intel Xeon).", "rough r²SCAN bands, with their saddles and descents, in our DFT code, 32 runs (179 atoms): 289 to 8,988 s each on 4 vCPUs (AMD EPYC, Intel Xeon).", "a rough r²SCAN saddle and its descents, in our DFT code, 7 runs (179 atoms): 350 to 906 s each on 4 vCPUs (AMD EPYC, AMD EPYC 9755).", "r²SCAN saddle search and single point, in our DFT code, 6 runs (179 atoms): 320 to 606 s each on 8 vCPUs (AMD EPYC 9755, Intel Xeon).", "single points in HSE06, DD-PBE0, HISS, with the search for lower states, in our DFT code, 10 runs (179 atoms): 39 to 121 s each on one H100.", "HSE06 saddle search and single point, in our DFT code, 5 runs (179 atoms): 30 to 43 s each on one H100.", "r²SCAN relaxation and single point, in our DFT code, 5 runs (179 atoms): 283 to 452 s each on 8 vCPUs (AMD EPYC 9755, Intel Xeon).", "HSE06 relaxation and single point, in our DFT code, 5 runs (179 atoms): 22 to 29 s each on one H100.", "the whole cell's rough r²SCAN force constants, by finite differences, in our DFT code, 8 runs (179 atoms): 195 to 268 s each on one H100.", "single points in r²SCAN, HSE06, DD-PBE0, HISS, with the search for lower states, in our DFT code, 2 runs (179 atoms): 52 to 61 s each on one H100."]}